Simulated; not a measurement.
{"material": "P6₃/mmc SrIn₂P₂(0001) on P-62m CaAgAs(10-10)", "family": "junctions of semiconductors and insulators", "design": {"substrate": "CaAgAs", "film": "SrIn2P2", "fit": 1}, "method": "One abrupt interface between two stoichiometric slabs in vacuum, at 0 K, with the film strained to the substrate. Indices are on the axes of each space group's standard setting. Each crystal was relaxed beforehand in r²SCAN+rVV10 in VASP. The learned potential PET-MAD ranked its faces and endings, and with D3 chose the arrangement, and but for magnetic metals and some other magnets set the film's thinning and inner displacements and each slab's far face, which DFT holds as they are. r²SCAN+rVV10 in our DFT code (PAW, 480 eV, dipole correction) relaxed up to 6 Å on each side of the interface, and the same atoms of each slab alone, for up to three pairs of endings. The values are those of the pair with the highest work of separation less the cost of its two cuts, which is the potential's less what the bare slabs gain in DFT. Band edges are those of the unstrained bulk crystals in HSE06, plus any spin–orbit shift, lined up by the atoms' potentials in each slab's middle, and followed to the interface along any field there. The spin–orbit shifts of CaAgAs are HSE06's own, on that build. They're how far the whole zone's edges move, against the mean potential, when the coupling is turned on. The spin–orbit shifts of SrIn₂P₂ are from r²SCAN in VASP. For SrIn₂P₂, VASP's first run ended with a residual of over 0.02 in its density, so the shifts are a second's, which left the kinetic energy's density unmixed.", "check_against_measurements": {"summary": "The valence offsets were compared with published measurements on 103 pairs, whatever face was measured, and the conduction offsets on 40, many of them derived from measured gaps. They were 0.91 and 0.93 eV off (root mean square). Half of the valence offsets were within 0.38 eV, but 19 missed by over 1 eV, and the worst by 3.9 eV. Sorted afterwards, those with a face that is said to be made neutral by a partly filled plane, or with a warning of a field, did no better than predicting no change, and those with a gap of over 6 eV were about 1.2 eV off. The work and the dipole are unchecked. About a fifth of the library was added after this comparison: most of its magnets, ordered alloys and semimetals, every crystal of over 24 atoms, and those with Pr, Nd or a noble gas.", "properties": {"valence offset": {"bar": "missed, with a mean error in a change of 0.92 eV, against a bar of 0.35 and 1.76 for predicting no change", "least_change_taken_as_resolved": "0.95 eV"}, "conduction offset": {"bar": "missed, with a mean error in a change of 0.70 eV, against a bar of 0.35 and 1.42 for predicting no change", "least_change_taken_as_resolved": "0.95 eV"}}}, "warnings": ["Nothing tests how far the two crystals would react in time, or whether this interface could be grown. Other faces, endings or oxygen contents can give very different values."], "caution": "Some of these results are doubtful; see the notes after them.", "substrate": {"formula": "CaAgAs", "space_group": "P-62m", "lattice_lengths_A": [7.18, 7.18, 4.264], "face": "(10-10)", "cells_in_the_ending": 1, "outer_planes_before_relaxing": "Ag, As at 0.5 Å, Ca at 1.0 Å, Ca at 2.1 Å", "on_the_relaxed_bare_face": "each element's outermost atom lies at a depth of 0.0 Å for Ag, 0.2 Å for As and 0.6 Å for Ca", "hse06_gap_eV": 0.06, "r2scan_rvv10_gap_without_spin_orbit_coupling_eV": 0.1, "spin_orbit_coupling_included": true, "bare_ionisation_energy_eV": 3.73, "bare_electron_affinity_eV": 3.67}, "film": {"formula": "SrIn2P2", "space_group": "P6_3/mmc", "lattice_lengths_A": [4.108, 4.108, 17.88], "face": "(0001)", "cells_in_the_ending": 1, "outer_planes_before_relaxing": "In, P at 1.1 Å", "on_the_relaxed_bare_face": "each element's outermost atom lies at a depth of 0.0 Å for In, 1.6 Å for P and 3.6 Å for Sr", "note": "The lattice lengths are the unstrained crystal's, and the bare levels the strained film's.", "hse06_gap_eV": 1.0, "r2scan_rvv10_gap_without_spin_orbit_coupling_eV": 0.78, "spin_orbit_coupling_included": true, "bare_ionisation_energy_eV": 4.62, "bare_electron_affinity_eV": 3.62}, "fit": "2 cells of SrIn₂P₂(0001) on 1 of CaAgAs(10-10), with [11-20] along [0001], in 30.6 Å² and 66 atoms; the film is strained by +3.8% and +0.9% in the plane and −1.5% along its normal", "values": {"valence_offset_eV": -0.58, "conduction_offset_eV": 0.36, "work_of_separation_J_per_m2": 1.96, "shortest_distance_across_A": 2.6, "interface_dipole_eV": 0.31, "alignment": "straddling (type I), with the lower conduction edge in CaAgAs and the higher valence edge in CaAgAs"}, "standard_errors": {}, "definitions": {"valence_offset_eV": "The film's valence edge less the substrate's.", "conduction_offset_eV": "The film's conduction edge less the substrate's.", "work_of_separation_J_per_m2": "The energy to part the interface into two relaxed slabs, with the film still strained.", "shortest_distance_across_A": "The shortest distance between an atom of the substrate and one of the film.", "interface_dipole_eV": "How far joining raises the film's levels against the substrate's, from where a common vacuum level puts them."}, "search": ["the learned potential PET-MAD, with D3's dispersion, relaxed 48 placings of 3 pairs of endings, and has a work of separation of 1.99 J/m² for this one", "CaAgAs ends, before relaxing and in one cell of its face, in Ag, As at 0.5 Å, Ca at 1.0 Å, Ca at 2.1 Å", "SrIn₂P₂ ends, before relaxing and in one cell of its face, in In, P at 1.1 Å"], "other_endings": ["in the same DFT with CaAgAs ending in CaAgAs, Ag at 1.6 Å, As at 2.1 Å, Ca at 2.6 Å, which ranks 0.08 J/m² behind: valence offset −0.54 eV, conduction offset +0.41 eV, dipole +0.75 eV and work of separation 1.88 J/m², with a bare ionisation energy of 3.33 eV for CaAgAs and In–As nearest across (its joined cell's furthest atom, of Ag, moved 0.18 Å; less sure, for a field in a slab, next to no gap in the joined cell and states deep in a bare slab's gap)", "in the same DFT with CaAgAs ending in Ca, As at 0.5 Å, Ag at 1.0 Å, CaAgAs at 2.6 Å, which ranks 0.31 J/m² behind: valence offset −0.64 eV, conduction offset +0.30 eV, dipole +1.40 eV and work of separation 1.64 J/m², with a bare ionisation energy of 2.59 eV for CaAgAs and In–As nearest across (its joined cell's furthest atom, of In, moved 0.43 Å; less sure, for a field in a slab, next to no gap in the joined cell and states deep in a bare slab's gap)"], "bonding": "shortest distance across 2.60 Å (In–As, the film's atom first); contacts within 1.17 times their covalent radii and 0.7 Å of both atoms' shortest: In–As 3.3 per nm² at 2.60 Å, In–Ag 6.5 per nm² at 2.83–2.84 Å, In–Ca 3.3 per nm² at 3.33 Å", "structure": {"cell_A": [[4.264, 0.0, 0.0], [0.0, 7.18, 0.0], [0.0, 0.0, 64.0]], "symbols": "Ca Ag As Ag As Ca Ca As Ag Ca Ag As Ag As Ca Ca As Ag Ca Ag As Ag As Ca Ca As Ag Ca Ag As Ag As Ca Ca As Ag In P Sr P In In P Sr P In In P Sr P In In P Sr P In In P Sr P In In P Sr P In", "substrate_atoms": 36, "positions_from_the_learned_potential_A": [[4.26, 2.9, 7.68], [2.13, 5.59, 7.85], [0.0, 0.01, 7.59], [2.13, 0.9, 9.14], [2.13, 3.57, 9.59], [4.26, 5.73, 10.19], [4.26, 2.07, 11.24], [2.13, 7.18, 11.76], [2.13, 4.49, 12.24], [0.0, 6.56, 13.8], [2.13, 1.8, 13.8], [0.0, 3.59, 13.8], [2.13, 4.49, 15.35], [2.13, 0.0, 15.87], [0.0, 2.1, 16.37], [0.0, 5.69, 17.44], [2.13, 3.59, 17.94], [2.13, 0.9, 18.46], [0.0, 2.97, 20.01], [2.13, 5.39, 20.01], [0.0, 7.18, 20.01], [2.13, 0.9, 21.57], [2.13, 3.59, 22.09], [0.0, 5.69, 22.59], [0.0, 2.1, 23.66], [2.13, 7.18, 24.16], [2.13, 4.49, 24.68], [0.0, 6.58, 26.22], [2.13, 1.82, 26.23], [4.26, 3.59, 26.21], [2.13, 4.55, 27.67], [2.13, 7.16, 28.25], [4.26, 2.1, 28.81], [4.26, 5.66, 29.95], [2.13, 3.6, 30.21], [2.11, 0.92, 30.73], [4.25, 5.22, 56.41], [2.12, 4.04, 55.23], [2.12, 6.45, 53.33], [4.25, 5.26, 51.39], [2.12, 4.08, 50.3], [2.12, 4.08, 47.52], [4.25, 5.26, 46.42], [2.12, 6.45, 44.5], [2.12, 4.05, 42.59], [4.25, 5.24, 41.49], [4.25, 5.24, 38.71], [2.12, 4.06, 37.61], [2.12, 6.46, 35.69], [4.26, 5.29, 33.71], [2.12, 4.05, 32.77], [2.12, 1.63, 56.41], [4.25, 0.45, 55.23], [4.26, 2.86, 53.33], [2.12, 1.67, 51.39], [4.25, 0.49, 50.3], [4.25, 0.49, 47.52], [2.12, 1.67, 46.42], [4.25, 2.86, 44.5], [4.25, 0.46, 42.59], [2.12, 1.65, 41.49], [2.12, 1.65, 38.71], [4.25, 0.47, 37.61], [4.25, 2.87, 35.7], [2.12, 1.67, 33.88], [4.25, 0.56, 32.55]], "relaxed_positions_A": [[4.26, 2.9, 7.68], [2.13, 5.59, 7.85], [0.0, 0.01, 7.59], [2.13, 0.9, 9.14], [2.13, 3.57, 9.59], [4.26, 5.73, 10.19], [4.26, 2.07, 11.24], [2.13, 7.18, 11.76], [2.13, 4.49, 12.24], [0.0, 6.56, 13.8], [2.13, 1.8, 13.8], [0.0, 3.59, 13.8], [2.13, 4.49, 15.35], [2.13, 0.0, 15.87], [0.0, 2.1, 16.37], [0.0, 5.69, 17.44], [2.13, 3.59, 17.94], [2.13, 0.9, 18.46], [0.0, 2.97, 20.01], [2.13, 5.39, 20.01], [0.0, 7.18, 20.01], [2.13, 0.9, 21.57], [2.13, 3.59, 22.09], [0.0, 5.69, 22.59], [0.0, 2.1, 23.66], [2.13, 7.18, 24.16], [2.13, 4.49, 24.68], [-0.0, 6.57, 26.23], [2.13, 1.81, 26.23], [4.26, 3.58, 26.22], [2.13, 4.55, 27.68], [2.13, 7.16, 28.27], [4.26, 2.1, 28.81], [4.26, 5.65, 29.98], [2.13, 3.6, 30.22], [2.12, 0.94, 30.74], [4.25, 5.21, 56.43], [2.13, 4.04, 55.26], [2.13, 6.44, 53.36], [4.26, 5.26, 51.42], [2.12, 4.07, 50.32], [2.13, 4.07, 47.54], [4.26, 5.25, 46.44], [2.12, 6.45, 44.53], [2.12, 4.04, 42.61], [4.26, 5.23, 41.51], [4.26, 5.23, 38.74], [2.12, 4.05, 37.64], [2.12, 6.45, 35.72], [4.26, 5.29, 33.73], [2.12, 4.04, 32.78], [2.12, 1.62, 56.43], [4.26, 0.44, 55.26], [4.26, 2.85, 53.36], [2.12, 1.67, 51.42], [4.26, 0.48, 50.32], [4.26, 0.48, 47.54], [2.12, 1.66, 46.44], [4.26, 2.86, 44.53], [4.26, 0.45, 42.61], [2.12, 1.64, 41.51], [2.12, 1.64, 38.74], [4.26, 0.46, 37.64], [4.26, 2.85, 35.73], [2.13, 1.67, 33.88], [4.26, 0.57, 32.57]], "largest_force_eV_per_A": 0.02}, "notes_on_the_results": {"warnings": ["The slab of CaAgAs carries a field, by which its levels are put 0.12 eV higher at the interface than in its middle. The values are less sure for that.", "The slab of SrIn₂P₂ carries a field, by which its levels are put 0.17 eV lower at the interface than in its middle. The values are less sure for that.", "Alone, the slab of SrIn₂P₂ has states deep in its gap, as a face that isn't fully reconstructed does. Its bare levels, the dipole and the work may therefore be far from a real surface's, and so may the line-up where the crystals hardly bond.", "The joined cell has next to no gap in r²SCAN, so the offsets depend on how the states there are filled.", "The comparison with measurements had no search of the whole zone, and took every spin–orbit shift from r²SCAN, so it doesn't test how the edges of CaAgAs are found here."]}, "run_times": ["structure search with the learned potential PET-MAD and D3 (66 atoms): 90 s on 16 vCPUs (AMD EPYC).", "r²SCAN+rVV10 potentials and edges of a bulk crystal in our DFT code, 2 runs (9 to 10 atoms): 6 to 7 s each on 16 vCPUs (AMD EPYC, Intel Xeon).", "HSE06 band edges of a bulk crystal in our DFT code, 2 runs (9 to 10 atoms): 7 to 12 s each on 16 vCPUs (AMD EPYC).", "r²SCAN+rVV10 relaxation of a slab in our DFT code, 7 runs (30 to 66 atoms): 31 to 146 s each on 16 vCPUs (AMD EPYC, Intel Xeon).", "r²SCAN+rVV10 single point of a slab in our DFT code, 7 runs (30 to 66 atoms): 37 to 178 s each on 16 vCPUs (AMD EPYC, Intel Xeon).", "HSE06 band edges of CaAgAs, at listed points and over the zone, in our DFT code (9 atoms): 65 s on 16 vCPUs (Intel Xeon).", "HSE06 band edges of CaAgAs over the zone, without and with spin–orbit coupling, each started from r²SCAN, in our DFT code (9 atoms): 1,268 s on 16 vCPUs (Intel Xeon).", "HSE06 band edges of SrIn₂P₂, at listed points and over the zone, in our DFT code (10 atoms): 15 s on 16 vCPUs (AMD EPYC)."]}